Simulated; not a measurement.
{"property": "wetting of a surface by a metal: the energies of its first pseudomorphic layers", "metal": "Ru", "substrate": "Pd(110)", "series": ["Whole layers on Pd(110), by the metal", "Whole layers of Ru, by the substrate"], "slab": "The slab was cut from the bulk crystal, and its lowest 3 atoms are held. Its cell has 11 atoms.", "method": "Plane-wave PAW DFT, with a dipole correction, a 17×12 k-mesh shifted off Γ and 0.15 eV of Gaussian smearing, from which the energies are extrapolated to none. r²SCAN+rVV10 (cutoff 450 eV) chose the structures. PBEsol (420 eV), rev-vdW-DF2 (420 eV) and RPBE (420 eV) relaxed those again wherever they give a value, with no wider search. Each of these has its own lattice constant. In the DFT code each final energy had a search for lower electronic states with collinear spins, which doesn't try every magnetic order. There is no spin–orbit, zero-point or thermal term, and no vibrations were calculated. The free atom is in each method's lowest state, which needn't be the real atom's.", "search": "Each layer has one atom in the face's smallest cell. It was relaxed from each deep hollow of the best stack so far. The stacks of two and three were also built whole on the clean slab, with each layer in either of its two deepest places, and relaxed. Each method then relaxed the best again from a shifted start with no symmetry, while the other places may be saddles. The buried layer began as the first, with its atom and the substrate's top one swapped. The face's smallest cell allows nothing with a longer period, such as a slightly denser or looser layer, a dislocation, a ripple, or an alloy or antiferromagnetic order within a layer, any of which could lie lower. The clean face is unreconstructed too, which favours wetting where the real one reconstructs.", "definitions": "A layer's energy is the best stack's with it less the best without it, for each atom, over the unstrained bulk metal. If the first is negative, a whole layer is lower than large islands on this bare surface, so the metal wets it in equilibrium. If it's positive, this pseudomorphic layer alone doesn't wet.", "known_errors": "This method missed our own mark against measurements. In r²SCAN+rVV10 the first layer's sign gave the observed growth in 29 of 35 pairs, and wrongly said 'wets' in 1 and 'does not wet' in 5, while guessing that metals alone are wetted gets 29. Most of the latter misses are cobalt's. Real growth needn't be in equilibrium, and no nitride or carbide was among those pairs. On twelve of their own faces, metals' layers, which should be zero, were within 0.04 eV of it (about 1% of their cohesive energies). The smallest cell can hold a layer that isn't stable. ", "doubts": ["Some of these results are doubtful; see the notes after them."], "layers'_energies_over_the_bulk_metal_eV": {"layer 1": {"r²SCAN+rVV10": 1.07, "PBEsol": 1.24, "rev-vdW-DF2": 1.23, "RPBE": 1.23}, "layer 2": {"r²SCAN+rVV10": 0.24, "PBEsol": -0.04, "rev-vdW-DF2": -0.02, "RPBE": 0.08}, "layer 3": {"r²SCAN+rVV10": 0.16, "PBEsol": 0.15, "rev-vdW-DF2": 0.16, "RPBE": 0.17}}, "agreement_on_the_sign": {"layer 1": "all 4 methods agree", "layer 2": "too close to tell, as a value is within 0.04 eV of zero", "layer 3": "all 4 methods agree"}, "first_layer's_change_of_the_surface_energy_J_per_m2": {"r²SCAN+rVV10": 1.6, "PBEsol": 1.88, "rev-vdW-DF2": 1.82, "RPBE": 1.76}, "first_layer's_binding_against_free_atoms_eV": {"r²SCAN+rVV10": 5.6, "PBEsol": 6.52, "rev-vdW-DF2": 5.93, "RPBE": 4.75}, "first_layer_buried_under_the_substrate's_top_layer_over_lying_on_it_eV": {"r²SCAN+rVV10": -0.39, "PBEsol": -0.61, "rev-vdW-DF2": -0.58, "RPBE": -0.5}, "free_atom's_unpaired_electrons": {"r²SCAN+rVV10": 4.0, "PBEsol": 4.0, "rev-vdW-DF2": 4.0, "RPBE": 4.0}, "bulk_metal_cohesive_energy_eV": {"r²SCAN+rVV10": 6.67, "PBEsol": 7.77, "rev-vdW-DF2": 7.16, "RPBE": 5.98}, "in_r²SCAN+rVV10": {"surface_cell_ang": [[2.751, 0.0], [0.0, 3.89]], "bulk_metal": "hcp, with a = 2.697 Å and c = 4.253 Å", "principal_strains_of_the_layers_percent": {"against fcc (110) at the same volume per atom": [3.2, 3.2]}, "clean_slab": {"work_function_eV": 4.79}, "with 1 layer": {"neighbours_beneath_from_the_first_layer_up": ["1 Pd at 2.63 Å and 4 Pd at 2.65 Å, and straight above Pd at a depth of 2.63 Å"], "bader_charges_from_the_first_layer_up_e": [0.24], "Hirshfeld_moments_from_the_first_layer_up_muB": [2.4], "top_layer's_d_band_centre_within_-10_to_8_eV_of_the_Fermi_level_eV": -1.24, "work_function_eV": 4.36, "atoms_ang": ["Pd 0.000 0.000 2.000", "Pd 1.376 1.945 3.376", "Pd 0.000 0.000 4.751", "Pd 1.376 1.945 6.140", "Pd 0.000 0.000 7.509", "Pd 1.376 1.945 8.888", "Pd 0.000 0.000 10.273", "Pd 1.376 1.945 11.656", "Pd 0.000 0.000 13.036", "Pd 1.376 1.945 14.421", "Pd 0.000 0.000 15.888", "Ru 1.376 1.945 17.053"]}, "with 2 layers": {"neighbours_beneath_from_the_first_layer_up": ["4 Pd at 2.81 Å and 1 Pd at 2.84 Å, and straight above Pd at a depth of 2.84 Å", "1 Pd at 2.52 Å and 4 Ru at 2.59 Å, and straight above Pd at a depth of 2.52 Å"], "bader_charges_from_the_first_layer_up_e": [0.1, 0.03], "Hirshfeld_moments_from_the_first_layer_up_muB": [0.14, -0.09], "top_layer's_d_band_centre_within_-10_to_8_eV_of_the_Fermi_level_eV": -1.46, "work_function_eV": 4.49, "atoms_ang": ["Pd 0.000 0.000 2.000", "Pd 1.376 1.945 3.376", "Pd 0.000 0.000 4.751", "Pd 1.375 1.945 6.141", "Pd 0.000 0.000 7.507", "Pd 1.375 1.945 8.892", "Pd 0.000 0.000 10.270", "Pd 1.375 1.945 11.650", "Pd 0.000 0.000 13.029", "Pd 1.375 1.945 14.404", "Pd 0.000 0.000 15.748", "Ru 1.376 1.945 17.242", "Ru 2.752 3.890 18.263"]}, "with 3 layers": {"neighbours_beneath_from_the_first_layer_up": ["1 Pd at 2.73 Å and 4 Pd at 2.75 Å, and straight above Pd at a depth of 2.73 Å", "1 Pd at 2.69 Å and 4 Ru at 2.73 Å, and straight above Pd at a depth of 2.69 Å", "1 Ru at 2.43 Å, 2 Ru at 2.62 Å and 2 Ru at 2.63 Å, and straight above Ru at a depth of 2.43 Å"], "bader_charges_from_the_first_layer_up_e": [0.17, 0.03, -0.02], "Hirshfeld_moments_from_the_first_layer_up_muB": [0.45, -0.02, 0.59], "top_layer's_d_band_centre_within_-10_to_8_eV_of_the_Fermi_level_eV": -1.51, "work_function_eV": 4.45, "atoms_ang": ["Pd 0.000 0.000 2.000", "Pd 1.376 1.945 3.376", "Pd 0.000 0.000 4.751", "Pd 1.374 1.945 6.141", "Pd -0.004 0.000 7.506", "Pd 1.370 1.945 8.888", "Pd -0.008 0.000 10.270", "Pd 1.366 1.945 11.642", "Pd -0.012 0.000 13.029", "Pd 1.362 1.945 14.424", "Pd -0.014 0.000 15.786", "Ru 1.362 1.945 17.156", "Ru 2.737 3.890 18.480", "Ru 4.112 5.836 19.582"]}, "with the buried layer": {"top_atoms_ang": ["Pd 0.000 0.000 13.035", "Pd 1.376 1.945 14.416", "Ru 0.000 0.000 15.747", "Pd 1.376 1.945 17.069"]}}, "notes_on_the_results": {"doubts": ["The program questioned the state or energy of the stack of 2 in r²SCAN+rVV10 (unconfirmed_state), the stack of 2 in RPBE (unconfirmed_state), the stack of 3 in r²SCAN+rVV10 (unconfirmed_state), the stack of 3 in RPBE (unconfirmed_state), the clean slab in r²SCAN+rVV10 (unconfirmed_state) and the clean slab in RPBE (unconfirmed_state).", "The clean slab is magnetic in r²SCAN+rVV10 and RPBE, which may be an artefact, and the energies there include whatever of that magnetism the metal quenches."]}, "run_times": ["r²SCAN+rVV10 relaxation of a bulk metal in the DFT code, 2 runs (1 to 2 atoms): 9 to 12 s each on 8 vCPUs (AMD EPYC).", "r²SCAN+rVV10 relaxation of a clean slab (11 atoms): 249 s on 16 vCPUs (AMD EPYC).", "r²SCAN+rVV10 relaxation of whole layers, with the search for lower states, in the DFT code, 17 runs (12 to 14 atoms): 199 to 3,613 s each on 8 vCPUs (AMD EPYC, Intel Xeon).", "r²SCAN+rVV10 relaxation of whole layers from a shifted start, with no symmetry, in the DFT code, 4 runs (12 to 14 atoms): 103 to 367 s each on 8 vCPUs (AMD EPYC).", "PBEsol relaxation of a bulk metal in the DFT code, 2 runs (1 to 2 atoms): 7 to 8 s each on 8 vCPUs (AMD EPYC).", "PBEsol relaxation of a clean slab (11 atoms): 46 s on 16 vCPUs (AMD EPYC).", "PBEsol relaxation of whole layers, with the search for lower states, in the DFT code, 4 runs (12 to 14 atoms): 119 to 184 s each on 8 vCPUs (AMD EPYC).", "PBEsol relaxation of whole layers from a shifted start, with no symmetry, in the DFT code, 4 runs (12 to 14 atoms): 47 to 134 s each on 8 vCPUs (AMD EPYC, Intel Xeon).", "rev-vdW-DF2 relaxation of a bulk metal in the DFT code, 2 runs (1 to 2 atoms): 9 s each on 8 vCPUs (AMD EPYC).", "rev-vdW-DF2 relaxation of a clean slab (11 atoms): 37 s on 16 vCPUs (AMD EPYC).", "rev-vdW-DF2 relaxation of whole layers, with the search for lower states, in the DFT code, 4 runs (12 to 14 atoms): 141 to 217 s each on 8 vCPUs (AMD EPYC).", "rev-vdW-DF2 relaxation of whole layers from a shifted start, with no symmetry, in the DFT code, 4 runs (12 to 14 atoms): 50 to 111 s each on 8 vCPUs (AMD EPYC).", "RPBE relaxation of a bulk metal in the DFT code, 2 runs (1 to 2 atoms): 8 to 12 s each on 8 vCPUs (AMD EPYC).", "RPBE relaxation of a clean slab (11 atoms): 29 s on 16 vCPUs (AMD EPYC).", "RPBE relaxation of whole layers, with the search for lower states, in the DFT code, 4 runs (12 to 14 atoms): 158 to 259 s each on 8 vCPUs (AMD EPYC).", "RPBE relaxation of whole layers from a shifted start, with no symmetry, in the DFT code, 4 runs (12 to 14 atoms): 89 to 231 s each on 8 vCPUs (AMD EPYC).", "r²SCAN+rVV10 single point of a clean slab, with the search for lower states, in the DFT code (11 atoms): 215 s on 16 vCPUs (AMD EPYC).", "r²SCAN+rVV10 states of a free atom in the DFT code (1 atoms): 40 s on 8 vCPUs (AMD EPYC).", "PBEsol single point of a clean slab, with the search for lower states, in the DFT code (11 atoms): 67 s on 16 vCPUs (AMD EPYC).", "PBEsol states of a free atom in the DFT code (1 atoms): 14 s on 8 vCPUs (AMD EPYC).", "rev-vdW-DF2 single point of a clean slab, with the search for lower states, in the DFT code (11 atoms): 74 s on 16 vCPUs (AMD EPYC).", "rev-vdW-DF2 states of a free atom in the DFT code (1 atoms): 24 s on 8 vCPUs (AMD EPYC).", "RPBE single point of a clean slab, with the search for lower states, in the DFT code (11 atoms): 130 s on 16 vCPUs (AMD EPYC).", "RPBE states of a free atom in the DFT code (1 atoms): 16 s on 8 vCPUs (AMD EPYC)."]}